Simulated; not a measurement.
{"formula": "LaAuAl5", "space_group": "P4/mmm", "property": "plasma frequency and Fermi velocity", "method": {"name": "r²SCAN", "program": "The DFT code and BoltzTraP2 26.3.1", "known_error": "In our tests on 28 metals, its plasma frequencies missed the measured ones by 13% in the median and were mostly too high, most of all in the magnets Fe and FeSn, at 1.7 and 2.6 times the measured."}, "notes": ["BoltzTraP2 interpolated the bands from 910 irreducible k-points. The sums over the Fermi surface are at 300 K, without spin–orbit coupling. The plasma frequency is Drude's, unscreened. All electrons are taken to have one mean free path λ, which isn't calculated. Correlations that make electrons heavier are left out."], "structure": {"cell": {"a": 4.447, "c": 7.113}, "sites": [["La", "1a", 0, 0, 0], ["Au", "1b", 0, 0, 0.5], ["Al", "1c", 0.5, 0.5, 0], ["Al", "4i", 0, 0.5, 0.2992]], "relaxed_in": "r²SCAN", "starting_structure": "a guess, made by putting other elements into a known structure and scaling its cell"}, "values": {"plasma_frequency_eV": 5.01, "rms_fermi_velocity_1e5_m_per_s": 8.47, "resistivity_times_mean_free_path_1e-16_ohm_m2": 17.4, "lowest_plasma_frequency_eV": 3.38, "highest_plasma_frequency_eV": 5.66, "resistivity_times_mean_free_path_along_best_axis_1e-16_ohm_m2": 14.0, "resistivity_times_mean_free_path_along_worst_axis_1e-16_ohm_m2": 33.3}, "ground_state": {"method": "r²SCAN", "program": "dft", "energy_above_hull_meV_per_atom": 185, "magnetic_order": "none"}, "notes_on_the_results": {"notes": ["The plasma frequency is 5.66 eV in the ab plane and 3.38 along c, with a root mean square of 5.01. On their own k-mesh, these sums have 0.27 states per eV and atom at the Fermi level.", "The resistivity times λ is 14.0 × 10⁻¹⁶ Ω m² in the ab plane and 33.3 along c, with a harmonic mean of 17.4."]}, "run_times": {"this_property": ["r²SCAN single point with band energies, 2 runs (7 atoms, 300 k-points): 11 s (bands at 65 k-points) and 12 s (bands at 147 k-points) on 4 vCPUs (AMD EPYC).", "r²SCAN single point with band energies, 5 runs (7 atoms, 300 k-points): from 8 s (bands at 320 k-points) to 12 s (bands at 910 k-points) on 16 vCPUs (AMD EPYC), summing to 44 s.", "BoltzTraP2, band interpolation and Boltzmann transport, 4 runs (7 atoms, 4 bands): from 5 s (65 irreducible k-points) to 13 s (910 irreducible k-points) on 4 vCPUs (AMD EPYC), summing to 32 s.", "Together these used 15 vCPU-minutes."]}}